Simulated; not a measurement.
{"material": "P2₁/c Pd₇Se₂(001) on Fm-3m LiI(100)", "family": "metals on semiconductors and insulators", "design": {"substrate": "LiI", "film": "Pd7Se2", "fit": 1}, "method": "One abrupt interface between two stoichiometric slabs in vacuum, at 0 K, with the film strained to the substrate. Indices are on the axes of each space group's standard setting. Each crystal was relaxed beforehand in r²SCAN+rVV10 in VASP. The learned potential PET-MAD ranked its faces and endings, and with D3 chose the arrangement, and but for magnetic metals and some other magnets set the film's thinning and inner displacements and each slab's far face, which DFT holds as they are. r²SCAN+rVV10 in our DFT code (PAW, 480 eV, dipole correction) relaxed up to 6 Å on each side of the interface, and the same atoms of each slab alone, for up to three pairs of endings. The values are those of the pair with the highest work of separation less the cost of its two cuts, which is the potential's less what the bare slabs gain in DFT. Band edges are those of the unstrained bulk crystals in HSE06, plus any spin–orbit shift from r²SCAN in VASP, lined up by the atoms' potentials in each slab's middle, and followed to the interface along any field there.", "check_against_measurements": {"summary": "The barriers were compared with published measurements on 249 pairs, whatever face was measured and with a pair's two barriers related by its measured gap, and were 0.45 eV off for electrons and 0.53 for holes (root mean square), with the largest misses on wide gaps. Their differences between two substrates under one metal beat predicting none, though for electrons only narrowly without the gaps of over 5 eV, but those between two metals on one substrate didn't: they were 0.44 eV off against 0.38, though 70% of those measured at 0.2 eV or more had the right sign. The works were compared with those of 62 pairs, mostly from liquid drops on ceramics or glass and then raised by 28% (the median by which the solid metals' calculated surface energies exceed their liquids' measured surface tensions), and were 0.76 J/m² too high on average, most of all on nitrides, SiC and diamond, and their differences were worse than predicting none (1.04 against 0.54 J/m²). The dipole is unchecked. Where two metals' barriers were calculated to differ by 0.65 eV or more, the measured difference was typically a third of that, so a ranking of metals is the calculation's, and may not hold in real contacts. The 25 electron barriers that were calculated at 0.6 eV or less, with 1.5 eV or more for holes, were 0.5 eV too low on average. About a fifth of the library was added after this comparison: most of its magnets, ordered alloys and semimetals, every crystal of over 24 atoms, and those with Pr, Nd or a noble gas. Eleven electron barriers with those metals, seven of them Cr's, were then 0.77 eV off, or 0.43 without Cr on BN, which was 2.2 eV too low. Three more were stopped unfinished.", "properties": {"electron barrier": {"bar": "missed, with an error in a change of substrate of 0.63 eV, against a bar of 0.40 and 1.31 for predicting no change", "least_change_taken_as_resolved": "0.65 eV"}, "hole barrier": {"bar": "missed, with an error in a change of substrate of 0.80 eV, against a bar of 0.40 and 1.71 for predicting no change", "least_change_taken_as_resolved": "0.8 eV"}}, "failed": {"a barrier's change between two metals on one substrate": "an error of 0.44 eV, against a bar of 0.40 and 0.38 for predicting no change", "work of separation": "an error in a change of 1.04 J/m², against a bar of 0.45 and 0.54 for predicting no change"}}, "known_limit": "Against measurements of liquid metals on crystals with a gap, this method's works of separation did worse than predicting no change. They are those of ideal, clean faces, and can be many times the measured ones, above all on diamond, SiC and nitrides. Our DFT code often warns that a k-mesh, which is shifted off Γ, lacks the crystal's symmetry. For 107 bulk crystals with that warning, the HSE06 gaps were within 0.1 eV of VASP's. Its effect on the slabs is untested.", "warnings": ["Nothing tests how far the two crystals would react in time, or whether this interface could be grown. Other faces, endings or oxygen contents can give very different values."], "caution": "Some of these results are doubtful; see the notes after them.", "substrate": {"formula": "LiI", "space_group": "Fm-3m", "lattice_lengths_A": [5.97, 5.97, 5.97], "face": "(100)", "cells_in_the_ending": 1, "outer_planes_before_relaxing": "LiI, LiI at 3.0 Å", "on_the_relaxed_bare_face": "each element's outermost atom lies at a depth of 0.0 Å for I and 0.3 Å for Li", "hse06_gap_eV": 4.96, "r2scan_rvv10_gap_without_spin_orbit_coupling_eV": 4.96, "spin_orbit_coupling_included": true, "bare_ionisation_energy_eV": 6.11, "bare_electron_affinity_eV": 1.15}, "film": {"formula": "Pd7Se2", "space_group": "P2_1/c", "lattice_lengths_A": [5.568, 5.364, 9.458], "face": "(001)", "cells_in_the_ending": 1, "outer_planes_before_relaxing": "Pd, Pd at 0.7 Å, PdSe at 1.3 Å, Pd at 2.0 Å", "on_the_relaxed_bare_face": "each element's outermost atom lies at a depth of 0.0 Å for Se and 0.3 Å for Pd", "note": "The lattice lengths are the unstrained crystal's, and the bare levels the strained film's.", "bare_work_function_eV": 4.98}, "fit": "5 cells of Pd₇Se₂(001) on 8 of LiI(100), with [2-10] along [001], in 142.6 Å² and 247 atoms; the film is strained by −0.4% and −4.1% in the plane and +3.6% along its normal", "values": {"electron_barrier_eV": 2.98, "hole_barrier_eV": 1.99, "work_of_separation_J_per_m2": 0.57, "shortest_distance_across_A": 2.6, "interface_dipole_eV": 0.85}, "standard_errors": {}, "definitions": {"electron_barrier_eV": "The substrate's conduction edge less the Fermi level.", "hole_barrier_eV": "The Fermi level less the substrate's valence edge.", "work_of_separation_J_per_m2": "The energy to part the interface into two relaxed slabs, with the film still strained.", "shortest_distance_across_A": "The shortest distance between an atom of the substrate and one of the film.", "interface_dipole_eV": "How far joining raises the film's levels against the substrate's, from where a common vacuum level puts them."}, "search": ["the learned potential PET-MAD, with D3's dispersion, relaxed 32 placings of 2 pairs of endings, and has a work of separation of 0.64 J/m² for this one", "LiI ends, before relaxing and in one cell of its face, in LiI, LiI at 3.0 Å", "Pd₇Se₂ ends, before relaxing and in one cell of its face, in Pd, Pd at 0.7 Å, PdSe at 1.3 Å, Pd at 2.0 Å"], "other_endings": ["in the same DFT with Pd₇Se₂ ending in Pd, PdSe at 0.6 Å, Pd at 1.3 Å, Pd at 2.1 Å, which ranks 0.24 J/m² behind: electron barrier 2.94 eV, hole barrier 2.02 eV, dipole +1.00 eV and work of separation 0.32 J/m², with a bare work function of 5.09 eV for Pd₇Se₂ and Se–Li nearest across (its joined cell's furthest atom, of Pd, moved 0.88 Å; less sure, for a slab that may have changed form)"], "bonding": "shortest distance across 2.60 Å (Pd–Li, the film's atom first); contacts within 1.17 times their covalent radii and 0.7 Å of both atoms' shortest: Pd–Li 7.7 per nm² at 2.60–3.07 Å, Se–Li 1.4 per nm² at 2.65–2.76 Å, Pd–I 6.3 per nm² at 2.68–3.03 Å", "structure": {"cell_A": [[8.443, 8.443, 0.0], [-8.443, 8.443, 0.0], [0.0, 0.0, 48.0]], "symbols": "Li I Li I Li I Li I Li I Li I Li I Li I Li I Li I Li I Li I Li I Li I Li I Li I Li I Li I Li I Li I Li I Li I Li I Li I Li I Li I Li I Li I Li I Li I Li I Li I Li I Li I Li I Li I Li I Li I Li I Li I Li I Li I Li I Li I Li I Li I Li I Li I Li I Li I Li I Li I Li I Li I Li I Li I Pd Se Pd Pd Pd Pd Se Pd Pd Pd Se Pd Pd Pd Pd Se Pd Pd Pd Se Pd Pd Pd Pd Se Pd Pd Pd Se Pd Pd Pd Pd Se Pd Pd Pd Se Pd Pd Pd Pd Se Pd Pd Pd Se Pd Pd Pd Pd Se Pd Pd Pd Se Pd Pd Pd Pd Se Pd Pd Pd Se Pd Pd Pd Pd Se Pd Pd Pd Se Pd Pd Pd Pd Se Pd Pd Pd Se Pd Pd Pd Pd Se Pd Pd Pd Se Pd Pd Pd Pd Se Pd Pd Pd Se Pd Pd Pd Pd Se Pd Pd Pd Se Pd Pd Pd Pd Se Pd Pd Pd Se Pd Pd Pd Pd Se Pd Pd Pd Se Pd Pd Pd Pd Se Pd Pd", "substrate_atoms": 112, "positions_from_the_learned_potential_A": [[-4.22, 4.22, 7.2], [-2.11, 6.33, 6.94], [-2.1, 6.34, 9.86], [-4.22, 4.22, 10.0], [4.22, 12.66, 12.91], [-2.11, 6.33, 12.91], [-2.11, 6.33, 15.9], [4.22, 12.66, 15.9], [4.22, 12.66, 18.88], [-2.11, 6.33, 18.88], [-2.29, 6.4, 21.78], [4.15, 12.68, 21.81], [4.1, 12.46, 24.79], [-2.45, 6.22, 24.8], [-4.22, 8.44, 7.2], [-2.11, 10.55, 6.94], [-2.1, 10.56, 9.86], [-4.22, 8.44, 10.0], [-4.22, 8.44, 12.91], [-2.11, 10.55, 12.91], [-2.11, 10.55, 15.9], [-4.22, 8.44, 15.9], [-4.22, 8.44, 18.88], [-2.11, 10.55, 18.88], [-2.14, 10.55, 21.73], [-4.27, 8.49, 21.91], [-2.95, 8.39, 26.36], [-1.89, 10.51, 24.88], [-8.44, 8.44, 7.2], [-6.33, 10.55, 6.94], [-6.32, 10.56, 9.86], [-8.44, 8.44, 10.0], [-0.0, 16.89, 12.91], [2.11, 2.11, 12.91], [2.11, 2.11, 15.9], [0.0, 0.0, 15.9], [-0.0, 16.89, 18.88], [2.11, 2.11, 18.88], [-6.3, 10.55, 21.7], [-8.32, 8.46, 21.97], [-0.09, 0.23, 24.9], [1.94, 2.34, 25.32], [0.01, 4.22, 7.2], [2.12, 6.33, 6.94], [2.12, 6.34, 9.86], [0.0, 4.22, 10.0], [0.0, 4.22, 12.91], [2.11, 6.33, 12.91], [2.11, 6.33, 15.9], [-0.0, 4.22, 15.9], [-0.0, 4.22, 18.88], [2.11, 6.33, 18.88], [2.12, 6.36, 21.78], [0.06, 4.28, 21.91], [-0.25, 4.35, 24.79], [2.19, 6.45, 24.97], [0.01, 8.44, 7.2], [2.12, 10.55, 6.94], [2.12, 10.56, 9.86], [0.0, 8.44, 10.0], [-0.0, 8.44, 12.91], [2.11, 10.55, 12.91], [2.11, 10.55, 15.9], [-0.0, 8.44, 15.9], [-0.0, 8.44, 18.88], [2.11, 10.55, 18.88], [1.99, 10.6, 21.68], [-0.06, 8.38, 21.86], [0.13, 8.46, 24.68], [2.33, 10.31, 24.49], [0.01, 12.67, 7.2], [-6.33, 6.33, 6.94], [-6.32, 6.34, 9.86], [0.0, 12.66, 10.0], [-0.0, 12.66, 12.91], [2.11, 14.78, 12.91], [2.11, 14.78, 15.9], [-0.0, 12.66, 15.9], [-0.0, 12.66, 18.88], [2.11, 14.78, 18.88], [2.1, 14.77, 21.69], [-0.01, 12.66, 21.84], [-0.72, 12.72, 26.31], [1.79, 14.07, 25.48], [-4.22, 12.67, 7.2], [-2.11, 14.77, 6.94], [-2.1, 14.78, 9.86], [-4.22, 12.66, 10.0], [4.22, 4.22, 12.91], [6.33, 6.33, 12.91], [6.33, 6.33, 15.9], [4.22, 4.22, 15.9], [4.22, 4.22, 18.88], [6.33, 6.33, 18.88], [-1.97, 14.77, 21.75], [-4.23, 12.65, 21.99], [4.16, 4.22, 24.83], [6.42, 6.47, 24.78], [4.23, 8.44, 7.2], [-2.11, 2.11, 6.94], [-2.1, 2.12, 9.86], [4.22, 8.44, 10.0], [4.22, 8.44, 12.91], [6.33, 10.55, 12.91], [6.33, 10.55, 15.9], [4.22, 8.44, 15.9], [4.22, 8.44, 18.88], [6.33, 10.55, 18.88], [-2.13, 2.15, 21.75], [4.31, 8.34, 21.74], [4.39, 8.46, 24.54], [-2.13, 2.21, 24.54], [-0.11, 1.91, 40.34], [1.58, 3.54, 41.06], [-5.79, 10.22, 39.83], [-5.04, 6.4, 39.62], [-7.39, 8.0, 39.11], [0.71, 2.43, 37.82], [-5.07, 8.44, 38.27], [-4.88, 11.03, 37.32], [-3.96, 6.73, 36.78], [-6.4, 8.94, 36.19], [1.92, 3.01, 35.58], [-3.82, 9.08, 35.27], [-5.91, 6.72, 34.74], [-8.22, 8.22, 33.91], [-6.26, 10.13, 33.38], [-4.79, 8.16, 33.06], [-3.22, 10.09, 32.51], [-6.72, 7.05, 31.83], [0.21, 0.83, 31.34], [1.58, 2.94, 30.44], [-5.41, 9.38, 30.72], [-3.4, 11.4, 29.91], [-7.36, 7.97, 29.01], [-0.02, 2.01, 28.78], [-5.31, 7.97, 27.69], [-5.61, 10.4, 28.09], [-2.68, 10.99, 27.41], [-1.8, 13.73, 40.34], [-0.11, 15.36, 41.06], [0.97, 13.59, 39.83], [1.71, 9.78, 39.62], [-0.63, 11.38, 39.11], [-0.98, 14.25, 37.82], [1.69, 11.82, 38.27], [1.88, 14.4, 37.32], [2.79, 10.11, 36.78], [0.36, 12.32, 36.19], [0.23, 14.83, 35.58], [2.94, 12.46, 35.27], [0.85, 10.1, 34.74], [-1.46, 11.6, 33.91], [0.5, 13.51, 33.38], [1.97, 11.54, 33.06], [-4.86, 5.09, 32.4], [0.1, 10.43, 31.9], [-1.42, 12.65, 31.35], [-0.11, 14.58, 30.26], [1.41, 12.71, 30.74], [-5.12, 6.37, 29.63], [-0.48, 11.32, 29.1], [-1.89, 13.61, 28.73], [1.4, 10.9, 27.67], [0.96, 13.73, 28.14], [-4.17, 5.71, 27.08], [-3.48, 8.66, 40.34], [-1.8, 10.29, 41.06], [-0.72, 8.53, 39.83], [0.03, 4.71, 39.62], [-2.32, 6.31, 39.11], [-2.66, 9.19, 37.82], [-0.0, 6.76, 38.27], [0.19, 9.34, 37.32], [1.11, 5.05, 36.78], [-1.33, 7.26, 36.19], [-1.46, 9.77, 35.58], [1.25, 7.39, 35.27], [-0.84, 5.03, 34.74], [-3.15, 6.54, 33.91], [-1.19, 8.45, 33.38], [0.28, 6.48, 33.06], [1.88, 8.42, 32.43], [-1.66, 5.36, 31.87], [-3.21, 7.54, 31.33], [-1.75, 9.64, 30.47], [-0.33, 7.62, 30.75], [1.71, 9.67, 29.74], [-2.28, 6.28, 28.99], [-3.39, 8.76, 28.86], [-0.29, 6.13, 27.66], [-0.61, 8.62, 28.12], [1.98, 8.7, 26.74], [3.27, 12.04, 40.34], [-3.49, 5.23, 41.06], [-2.41, 3.46, 39.83], [6.78, 8.09, 39.62], [4.43, 9.69, 39.11], [4.09, 12.56, 37.82], [6.75, 10.13, 38.27], [-1.5, 4.27, 37.32], [7.86, 8.42, 36.78], [5.42, 10.63, 36.19], [-3.14, 4.7, 35.58], [-0.44, 2.33, 35.27], [5.91, 8.41, 34.74], [3.61, 9.91, 33.91], [-2.88, 3.38, 33.38], [-1.41, 1.41, 33.06], [0.16, 3.39, 32.47], [5.13, 8.75, 31.89], [3.59, 10.96, 31.32], [-3.51, 4.54, 30.31], [-2.0, 2.61, 30.76], [-0.06, 4.7, 29.72], [4.49, 9.66, 29.04], [3.27, 12.08, 28.68], [6.5, 9.48, 27.74], [-2.36, 3.56, 28.14], [0.95, 4.03, 27.22], [1.58, 6.98, 40.34], [3.27, 8.6, 41.06], [4.35, 6.84, 39.83], [-3.35, 11.46, 39.62], [2.74, 4.62, 39.11], [2.4, 7.5, 37.82], [5.06, 5.07, 38.27], [5.25, 7.65, 37.32], [-2.27, 11.8, 36.78], [3.74, 5.57, 36.19], [3.61, 8.08, 35.58], [-2.13, 14.15, 35.27], [-4.22, 11.79, 34.74], [1.92, 4.85, 33.91], [3.87, 6.76, 33.38], [-3.1, 13.23, 33.06], [-1.48, 15.21, 32.42], [3.43, 3.68, 31.95], [1.89, 5.86, 31.32], [3.33, 7.9, 30.4], [4.78, 5.93, 30.8], [6.75, 8.04, 29.76], [2.96, 4.54, 29.12], [1.66, 6.98, 28.77], [4.58, 4.71, 27.36], [4.46, 7.04, 28.2], [-1.02, 15.7, 27.22]], "relaxed_positions_A": [[-4.22, 4.22, 7.2], [-2.11, 6.33, 6.94], [-2.1, 6.34, 9.86], [-4.22, 4.22, 10.0], [4.22, 12.66, 12.91], [-2.11, 6.33, 12.91], [-2.11, 6.33, 15.9], [4.22, 12.66, 15.9], [4.22, 12.66, 18.88], [-2.11, 6.33, 18.88], [-2.27, 6.4, 21.84], [4.16, 12.69, 21.8], [4.13, 12.44, 24.83], [-2.43, 6.22, 24.81], [-4.22, 8.44, 7.2], [-2.11, 10.55, 6.94], [-2.1, 10.56, 9.86], [-4.22, 8.44, 10.0], [-4.22, 8.44, 12.91], [-2.11, 10.55, 12.91], [-2.11, 10.55, 15.9], [-4.22, 8.44, 15.9], [-4.22, 8.44, 18.88], [-2.11, 10.55, 18.88], [-2.13, 10.55, 21.79], [-4.27, 8.48, 21.88], [-2.9, 8.35, 26.4], [-1.87, 10.5, 24.86], [-8.44, 8.44, 7.2], [-6.33, 10.55, 6.94], [-6.32, 10.56, 9.86], [-8.44, 8.44, 10.0], [0.0, 16.89, 12.91], [2.11, 2.11, 12.91], [2.11, 2.11, 15.9], [0.0, 0.0, 15.9], [0.0, 16.89, 18.88], [2.11, 2.11, 18.88], [-6.29, 10.56, 21.74], [-8.31, 8.46, 21.95], [-0.03, 0.2, 24.9], [1.93, 2.33, 25.4], [0.01, 4.22, 7.2], [2.12, 6.33, 6.94], [2.12, 6.34, 9.86], [0.0, 4.22, 10.0], [0.0, 4.22, 12.91], [2.11, 6.33, 12.91], [2.11, 6.33, 15.9], [0.0, 4.22, 15.9], [0.0, 4.22, 18.88], [2.11, 6.33, 18.88], [2.14, 6.38, 21.9], [0.07, 4.26, 21.9], [-0.26, 4.36, 24.81], [2.22, 6.46, 24.97], [0.01, 8.44, 7.2], [2.12, 10.55, 6.94], [2.12, 10.56, 9.86], [0.0, 8.44, 10.0], [0.0, 8.44, 12.91], [2.11, 10.55, 12.91], [2.11, 10.55, 15.9], [0.0, 8.44, 15.9], [0.0, 8.44, 18.88], [2.11, 10.55, 18.88], [2.03, 10.56, 21.74], [-0.05, 8.39, 21.86], [0.18, 8.48, 24.78], [2.34, 10.32, 24.55], [0.01, 12.67, 7.2], [-6.33, 6.33, 6.94], [-6.32, 6.34, 9.86], [0.0, 12.66, 10.0], [0.0, 12.66, 12.91], [2.11, 14.78, 12.91], [2.11, 14.78, 15.9], [0.0, 12.66, 15.9], [0.0, 12.66, 18.88], [2.11, 14.78, 18.88], [2.1, 14.75, 21.74], [0.0, 12.66, 21.81], [-0.75, 12.73, 26.32], [1.81, 14.1, 25.49], [-4.22, 12.67, 7.2], [-2.11, 14.77, 6.94], [-2.1, 14.78, 9.86], [-4.22, 12.66, 10.0], [4.22, 4.22, 12.91], [6.33, 6.33, 12.91], [6.33, 6.33, 15.9], [4.22, 4.22, 15.9], [4.22, 4.22, 18.88], [6.33, 6.33, 18.88], [-1.97, 14.76, 21.81], [-4.22, 12.64, 21.99], [4.13, 4.21, 24.87], [6.43, 6.46, 24.8], [4.23, 8.44, 7.2], [-2.11, 2.11, 6.94], [-2.1, 2.12, 9.86], [4.22, 8.44, 10.0], [4.22, 8.44, 12.91], [6.33, 10.55, 12.91], [6.33, 10.55, 15.9], [4.22, 8.44, 15.9], [4.22, 8.44, 18.88], [6.33, 10.55, 18.88], [-2.12, 2.15, 21.78], [4.31, 8.36, 21.73], [4.38, 8.43, 24.62], [-2.12, 2.19, 24.57], [-0.11, 1.92, 40.39], [1.58, 3.54, 41.11], [-5.79, 10.22, 39.88], [-5.04, 6.41, 39.67], [-7.39, 8.0, 39.15], [0.71, 2.44, 37.86], [-5.07, 8.45, 38.31], [-4.88, 11.03, 37.37], [-3.96, 6.74, 36.83], [-6.4, 8.95, 36.23], [1.92, 3.02, 35.62], [-3.82, 9.09, 35.31], [-5.91, 6.73, 34.78], [-8.22, 8.23, 33.95], [-6.26, 10.14, 33.42], [-4.79, 8.17, 33.11], [-3.24, 10.11, 32.54], [-6.7, 7.08, 31.89], [0.15, 0.81, 31.37], [1.58, 2.93, 30.48], [-5.44, 9.39, 30.73], [-3.41, 11.42, 29.9], [-7.39, 7.95, 29.0], [-0.04, 1.98, 28.85], [-5.28, 7.97, 27.74], [-5.65, 10.39, 28.11], [-2.63, 10.92, 27.39], [-1.8, 13.74, 40.39], [-0.11, 15.36, 41.11], [0.96, 13.6, 39.88], [1.71, 9.78, 39.67], [-0.64, 11.38, 39.15], [-0.98, 14.26, 37.86], [1.68, 11.83, 38.31], [1.87, 14.41, 37.37], [2.79, 10.12, 36.83], [0.35, 12.33, 36.23], [0.23, 14.84, 35.62], [2.93, 12.46, 35.31], [0.84, 10.11, 34.78], [-1.47, 11.61, 33.95], [0.49, 13.52, 33.42], [1.96, 11.55, 33.11], [-4.86, 5.1, 32.42], [0.1, 10.46, 31.95], [-1.45, 12.66, 31.4], [-0.13, 14.61, 30.28], [1.38, 12.75, 30.77], [-5.18, 6.39, 29.66], [-0.53, 11.31, 29.16], [-1.87, 13.65, 28.78], [1.4, 10.94, 27.77], [0.97, 13.7, 28.12], [-4.24, 5.68, 27.1], [-3.49, 8.67, 40.39], [-1.8, 10.3, 41.11], [-0.72, 8.53, 39.88], [0.02, 4.72, 39.67], [-2.33, 6.32, 39.15], [-2.67, 9.19, 37.86], [-0.01, 6.76, 38.31], [0.18, 9.35, 37.37], [1.1, 5.05, 36.83], [-1.33, 7.26, 36.23], [-1.46, 9.77, 35.62], [1.25, 7.4, 35.31], [-0.85, 5.04, 34.78], [-3.15, 6.54, 33.95], [-1.2, 8.45, 33.42], [0.27, 6.48, 33.11], [1.88, 8.43, 32.45], [-1.63, 5.39, 31.92], [-3.26, 7.52, 31.37], [-1.79, 9.65, 30.56], [-0.37, 7.65, 30.74], [1.64, 9.65, 29.8], [-2.33, 6.25, 28.99], [-3.37, 8.76, 28.92], [-0.29, 6.12, 27.69], [-0.58, 8.61, 28.08], [2.12, 8.78, 26.91], [3.27, 12.05, 40.39], [-3.49, 5.23, 41.11], [-2.41, 3.47, 39.88], [6.78, 8.09, 39.67], [4.43, 9.69, 39.15], [4.09, 12.57, 37.86], [6.75, 10.14, 38.31], [-1.5, 4.28, 37.37], [7.86, 8.43, 36.83], [5.42, 10.64, 36.23], [-3.15, 4.71, 35.62], [-0.44, 2.33, 35.31], [5.91, 8.42, 34.78], [3.6, 9.92, 33.95], [-2.88, 3.39, 33.42], [-1.41, 1.42, 33.11], [0.17, 3.4, 32.46], [5.13, 8.78, 31.92], [3.55, 10.96, 31.36], [-3.51, 4.57, 30.37], [-2.04, 2.62, 30.76], [-0.12, 4.71, 29.76], [4.4, 9.65, 29.01], [3.27, 12.09, 28.77], [6.46, 9.51, 27.77], [-2.36, 3.55, 28.13], [0.88, 4.01, 27.28], [1.58, 6.98, 40.39], [3.26, 8.61, 41.11], [4.34, 6.85, 39.88], [-3.36, 11.47, 39.67], [2.74, 4.63, 39.15], [2.4, 7.5, 37.86], [5.06, 5.07, 38.31], [5.25, 7.66, 37.37], [-2.28, 11.81, 36.83], [3.73, 5.57, 36.23], [3.61, 8.09, 35.62], [-2.13, 14.15, 35.31], [-4.22, 11.8, 34.78], [1.91, 4.85, 33.95], [3.87, 6.76, 33.42], [-3.1, 13.24, 33.11], [-1.46, 15.23, 32.41], [3.44, 3.71, 31.97], [1.84, 5.87, 31.36], [3.33, 7.9, 30.41], [4.77, 5.95, 30.8], [6.69, 8.07, 29.78], [2.94, 4.53, 29.16], [1.66, 6.94, 28.83], [4.61, 4.63, 27.45], [4.46, 7.01, 28.18], [-1.03, 15.74, 27.23]], "largest_force_eV_per_A": 0.027}, "notes_on_the_results": {"warnings": ["The joined cell has rearranged, moving an atom of Li in LiI by 2.0 Å, and another search could end elsewhere.", "The crystals have begun to react or mix, and the values include that. These atoms have lost at least half of their shortest bonds to their own crystal, and are bonded to the other: 1 Li of LiI (from I to Pd).", "In the joined cell, through much of the slab of Pd₇Se₂, some distances between neighbours have changed by about 0.3 Å beyond any strain, so it may no longer have the structure that is named."]}, "run_times": ["structure search with the learned potential PET-MAD and D3 (247 atoms): 385 s on 16 vCPUs (AMD EPYC).", "r²SCAN+rVV10 potentials and edges of a bulk crystal in our DFT code (2 atoms): 4 s on 16 vCPUs (AMD EPYC).", "HSE06 band edges of a bulk crystal in our DFT code (2 atoms): 6 s on 16 vCPUs (AMD EPYC).", "r²SCAN+rVV10 relaxation of a slab in our DFT code, 5 runs (112 to 247 atoms): 91 to 4,284 s each on 16 vCPUs (Intel Xeon).", "r²SCAN+rVV10 single point of a slab in our DFT code, 2 runs (247 atoms): 669 to 1,031 s each on 60 vCPUs (Intel Xeon).", "r²SCAN+rVV10 single point of a slab in our DFT code, 3 runs (112 to 135 atoms): 298 to 779 s each on 16 vCPUs (Intel Xeon)."]}